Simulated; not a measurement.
{"formula": "Ba4Ti3O10", "space_group": "I4/mmm", "property": "lattice thermal conductivity", "of": {"temperature_K": 300}, "method": {"name": "harmonic phonons by finite displacements in r²SCAN", "program": "Our DFT code for the forces and phonopy 4.13 for the interpolation, with our own scripts for the force constants and sums", "known_error": "In our tests of r²SCAN, 11 of 136 crystals with a measured structure had an imaginary mode, and in 7 crystals whose lowest mode was at 20i to 73i cm⁻¹, VASP's lay within 9 cm⁻¹ of it."}, "notes": ["The remaining notes are on the crystal's structure and ground state.", "The gap in r²SCAN is typically 20 to 30% too narrow, by our tests."], "values": {"conductivity_W_per_m_K": null}, "structure": {"cell": {"a": 4.002, "c": 29.332}, "sites": [["Ba", "4e", 0, 0, 0.2987], ["Ba", "4e", 0, 0, 0.4325], ["Ti", "2a", 0, 0, 0], ["Ti", "4e", 0, 0, 0.1373], ["O", "4c", 0, 0.5, 0], ["O", "4e", 0, 0, 0.0679], ["O", "4e", 0, 0, 0.2033], ["O", "8g", 0, 0.5, 0.1369]], "relaxed_in": "r²SCAN", "starting_structure": "a guess, made by putting other elements into another crystal's structure, and relaxing or resizing it with learned potentials"}, "ground_state": {"method": "r²SCAN", "program": "our DFT code", "energy_above_hull_meV_per_atom": 7, "magnetic_order": "none"}, "notes_on_the_results": {"notes": ["No conductivity was calculated, since the Boltzmann equation needs every phonon to be real.", "There are imaginary modes at 3 of the 4 wavevectors that were calculated. The lowest calculated mode is 203i cm⁻¹ at Γ. It has 52% of its kinetic energy on Ti and 48% on O, and moves the atoms mostly perpendicular to c. So the crystal would distort at 0 K, unless zero-point motion prevents it. Heat can make such a structure stable, which harmonic phonons can't show."]}, "run_times": {"this_property": ["Our DFT code, r²SCAN single point (17 atoms, 200 k-points): 25 s on 4 vCPUs (AMD EPYC).", "Our DFT code, r²SCAN single point, 51 runs: from 20 s (17 atoms, 200 k-points) to 73 s (34 atoms, 100 k-points) on 16 vCPUs (AMD EPYC), summing to 39 min.", "Our DFT code, r²SCAN DFPT permittivity and Born charges with their ground state (17 atoms, 81 k-points, further k-points of its own for the field's response): 22 s on 16 vCPUs (AMD EPYC).", "phonopy, phonon spectrum and thermal properties from given force constants (17 atoms): 5 s on 4 vCPUs (AMD EPYC).", "phonopy, phonon density of states from given force constants (17 atoms): 3 s on 4 vCPUs (AMD EPYC).", "Together these used 10 vCPU-hours."]}}